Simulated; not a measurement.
{"formula": "Ta2Nb9", "space_group": "C2/m", "property": "orbital make-up of the electronic states", "method": {"name": "r²SCAN, with Löwdin's projections of the states", "program": "our DFT code", "known_error": "In our tests on 61 crystals, our DFT code and VASP agreed within 0.05 eV on a centre and 1 point on a share nine times in ten, but another choice of orbitals often changes a share by 10 to 60% of itself, and typically moves a centre by 0.1 eV, or by 0.3 for an early metal's d and 0.7 for a metal's p."}, "notes": ["Our DFT code projects the states on free atoms' orbitals, made orthogonal by Löwdin's method, and our own script averages over energy, so counts and shares are approximate.", "A shell's centre is the mean energy of the middle 80% of its filled states, over all its element's atoms, and its marks are the means around their 10% and 90% points. Its count includes its share of the bonds, so a formally empty shell has one too.", "Energies are from the Fermi level, and states are counted down to −17 eV. A shell may have gaps between its marks, so its centre is a mean and needn't be a level. Weight in a distant band can pull a mark far out, and the centre too.", "Densities of states are of both spins, and are converged to about 5%, except beside narrow peaks and in dips. Those at the Fermi level are averaged over about 0.1 eV, so beside a steep edge they take in its tail.", "The rest of the states lies in shells that aren't named, such as most elements' outer s, or in no orbital, as between the atoms. Most metals' empty p shells aren't projected on, so their neighbours' counts and shares take in part of that weight.", "These states are calculated without spin–orbit coupling, which would split Ta 5d."], "structure": {"cell": {"a": 13.621, "b": 4.685, "c": 7.17, "beta": 119.93}, "sites": [["Ta", "4i", 0.2717, 0, 0.3653], ["Nb", "2a", 0, 0, 0], ["Nb", "4i", 0.0906, 0, 0.4547], ["Nb", "4i", 0.1826, 0, 0.9057], ["Nb", "4i", 0.3647, 0, 0.8214], ["Nb", "4i", 0.4556, 0, 0.2749]], "relaxed_in": "r²SCAN", "starting_structure": "a guess, made by putting other elements into another crystal's structure, and relaxing or resizing it with learned potentials"}, "values": {"filled_shells": {"Ta 5d": {"electrons_per_atom": 3.9, "centre_eV": -1.68, "lower_mark_eV": -3.3, "upper_mark_eV": -0.3}, "Nb 4d": {"electrons_per_atom": 4.3, "centre_eV": -1.64, "lower_mark_eV": -3.3, "upper_mark_eV": -0.3}}, "states_at_the_fermi_level_per_eV_per_atom": 1.39, "mean_states_per_eV_per_atom_in_ranges_from_the_fermi_level": {"−1.5 to 0 eV": 1.54, "−0.3 to 0 eV": 1.73, "0 to 0.3 eV": 1.14, "0 to 1.5 eV": 0.63}, "shares_at_the_fermi_level_percent": {"Nb 4d": 71, "Ta 5d": 15, "the rest": 14}, "states_at_the_fermi_level_per_eV_per_atom_of_its_element": {"Ta 5d": 1.15, "Nb 4d": 1.2}}, "ground_state": {"method": "r²SCAN", "program": "our DFT code", "energy_above_hull_meV_per_atom": 2, "magnetic_order": "none"}, "notes_on_the_results": {"notes": ["Within 1.5 eV of the Fermi level the density of states, per eV and atom and averaged over about 0.1 eV, is highest (2.18) at −1.45 eV. It stays above half of that from −1.73 to +0.18 eV. Within 1.5 eV of the Fermi level it is lowest (0.40) at +1.10 eV."]}, "run_times": {"this_property": ["Our DFT code, r²SCAN single point with density of states (11 atoms, 384 k-points, 2,475-point k-mesh for the density of states): 59 s on 16 vCPUs (AMD EPYC)."]}}